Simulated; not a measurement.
{"series": "Diffusion of Sn along the Σ5 (001) twist boundary of metals", "what_changes": "the host", "about": "These values are gathered from the members' own records, and the series may have further members that aren't given here. A pair of members is compared in the methods that have both. The methods disagree on it if two put it in opposite orders, each by more than any stated margin, and it's otherwise too close to tell if one is within that margin. Signs are counted likewise. A percentage is null where the mean size is within the margin. Agreement between methods doesn't show that they're right.", "quantities": [{"quantity": "activation energy in the easiest direction, in eV", "methods_and_checks": ["r²SCAN forms and saddles in the DFT code, from a learned potential's search, with the other methods as single points on those structures, scaled to their own lattices. They're at 0 K, with one defect in a small periodic cell. Each activation energy counts from the lowest state in its own cell, so a boundary that binds the mover can have a higher one than the crystal and still carry more. H, B, C, N and O were made to travel only as interstitials. This sort missed its lab check, of activation energies in metals. Differences between guests in one metal were off by 0.41 eV, or 148% of their measured size. Differences between metals' self-diffusion were off by 0.50 eV, or 54% of their measured size. Most guests' measurements are of the triple product, which includes segregation, and were compared with the route's top over the guest in the perfect crystal. The median of three of our higher-energy boundaries stood for a polycrystal. Each was taken in its easiest direction, though a real polycrystal needs the harder ones too."], "members": [{"member": "Mo (bcc)", "r²SCAN": 2.5, "PBEsol": 2.65, "RPBE": 2.44}, {"member": "Rh (fcc)", "r²SCAN": 1.72, "PBEsol": 1.86, "RPBE": 1.56}, {"member": "Ir (fcc)", "r²SCAN": 2.49, "PBEsol": 2.63, "RPBE": 2.31}], "agreement": {"margin": 0.05, "all methods": {"on_each_member's_sign": {"agree": 3, "disagree": 0}, "on_each_pair's_order": {"agree": 2, "disagree": 0, "too_close_to_tell": 1}}, "PBEsol against r²SCAN": {"on_each_member's_sign": {"agree": 3, "disagree": 0}, "on_each_pair's_order": {"agree": 2, "disagree": 0, "too_close_to_tell": 1}, "mean_difference": 0.143, "mean_absolute_difference_as_percent_of_the_mean_size": 6.4, "mean_absolute_difference_in_changes_between_members_as_percent_of_their_mean_size": 1.3}, "RPBE against r²SCAN": {"on_each_member's_sign": {"agree": 3, "disagree": 0}, "on_each_pair's_order": {"agree": 2, "disagree": 0, "too_close_to_tell": 1}, "mean_difference": -0.133, "mean_absolute_difference_as_percent_of_the_mean_size": 6.0, "mean_absolute_difference_in_changes_between_members_as_percent_of_their_mean_size": 15.4}}}, {"quantity": "segregation energy of the lowest state, in eV (negative where it's bound)", "methods_and_checks": ["r²SCAN forms and saddles in the DFT code, from a learned potential's search, with the other methods as single points on those structures, scaled to their own lattices. They're at 0 K, with one defect in a small periodic cell. Each activation energy counts from the lowest state in its own cell, so a boundary that binds the mover can have a higher one than the crystal and still carry more. H, B, C, N and O were made to travel only as interstitials. This sort missed its lab check, of activation energies in metals. Differences between guests in one metal were off by 0.41 eV, or 148% of their measured size. Differences between metals' self-diffusion were off by 0.50 eV, or 54% of their measured size. Most guests' measurements are of the triple product, which includes segregation, and were compared with the route's top over the guest in the perfect crystal. The median of three of our higher-energy boundaries stood for a polycrystal. Each was taken in its easiest direction, though a real polycrystal needs the harder ones too."], "members": [{"member": "Mo (bcc)", "r²SCAN": -0.7, "PBEsol": -0.69, "RPBE": -0.71}, {"member": "Rh (fcc)", "r²SCAN": -0.54, "PBEsol": -0.61, "RPBE": -0.52}, {"member": "Ir (fcc)", "r²SCAN": -0.86, "PBEsol": -0.93, "RPBE": -0.86}], "agreement": {"margin": 0.05, "all methods": {"on_each_member's_sign": {"agree": 3, "disagree": 0}, "on_each_pair's_order": {"agree": 3, "disagree": 0}}, "PBEsol against r²SCAN": {"on_each_member's_sign": {"agree": 3, "disagree": 0}, "on_each_pair's_order": {"agree": 3, "disagree": 0}, "mean_difference": -0.0433, "mean_absolute_difference_as_percent_of_the_mean_size": 7.1, "mean_absolute_difference_in_changes_between_members_as_percent_of_their_mean_size": 25.0}, "RPBE against r²SCAN": {"on_each_member's_sign": {"agree": 3, "disagree": 0}, "on_each_pair's_order": {"agree": 3, "disagree": 0}, "mean_difference": 0.00333, "mean_absolute_difference_as_percent_of_the_mean_size": 1.4, "mean_absolute_difference_in_changes_between_members_as_percent_of_their_mean_size": 9.4}}}, {"quantity": "activation energy in the easiest direction less the perfect crystal's, in eV", "methods_and_checks": ["r²SCAN forms and saddles in the DFT code, from a learned potential's search, with the other methods as single points on those structures, scaled to their own lattices. They're at 0 K, with one defect in a small periodic cell. Each activation energy counts from the lowest state in its own cell, so a boundary that binds the mover can have a higher one than the crystal and still carry more. H, B, C, N and O were made to travel only as interstitials. This sort missed its lab check, of activation energies in metals. Differences between guests in one metal were off by 0.41 eV, or 148% of their measured size. Differences between metals' self-diffusion were off by 0.50 eV, or 54% of their measured size. Most guests' measurements are of the triple product, which includes segregation, and were compared with the route's top over the guest in the perfect crystal. The median of three of our higher-energy boundaries stood for a polycrystal. Each was taken in its easiest direction, though a real polycrystal needs the harder ones too."], "members": [{"member": "Mo (bcc)", "r²SCAN": -1.66, "PBEsol": -1.34, "RPBE": -1.27}, {"member": "Rh (fcc)", "r²SCAN": -1.7, "PBEsol": -1.89, "RPBE": -1.61}, {"member": "Ir (fcc)", "r²SCAN": -1.39, "PBEsol": -1.58, "RPBE": -1.31}], "agreement": {"margin": 0.05, "all methods": {"on_each_member's_sign": {"agree": 3, "disagree": 0}, "on_each_pair's_order": {"agree": 1, "disagree": 1, "too_close_to_tell": 1}}, "PBEsol against r²SCAN": {"on_each_member's_sign": {"agree": 3, "disagree": 0}, "on_each_pair's_order": {"agree": 1, "disagree": 1, "too_close_to_tell": 1}, "mean_difference": -0.02, "mean_absolute_difference_as_percent_of_the_mean_size": 14.7, "mean_absolute_difference_in_changes_between_members_as_percent_of_their_mean_size": 164.5}, "RPBE against r²SCAN": {"on_each_member's_sign": {"agree": 3, "disagree": 0}, "on_each_pair's_order": {"agree": 1, "disagree": 0, "too_close_to_tell": 2}, "mean_difference": 0.187, "mean_absolute_difference_as_percent_of_the_mean_size": 11.8, "mean_absolute_difference_in_changes_between_members_as_percent_of_their_mean_size": 100.0}}}, {"quantity": "activation energy of that mover's dilute flux in the easiest direction less the perfect crystal's, in eV (with the segregation energy counted)", "methods_and_checks": ["r²SCAN forms and saddles in the DFT code, from a learned potential's search, with the other methods as single points on those structures, scaled to their own lattices. They're at 0 K, with one defect in a small periodic cell. Each activation energy counts from the lowest state in its own cell, so a boundary that binds the mover can have a higher one than the crystal and still carry more. H, B, C, N and O were made to travel only as interstitials. This sort missed its lab check, of activation energies in metals. Differences between guests in one metal were off by 0.41 eV, or 148% of their measured size. Differences between metals' self-diffusion were off by 0.50 eV, or 54% of their measured size. Most guests' measurements are of the triple product, which includes segregation, and were compared with the route's top over the guest in the perfect crystal. The median of three of our higher-energy boundaries stood for a polycrystal. Each was taken in its easiest direction, though a real polycrystal needs the harder ones too."], "members": [{"member": "Mo (bcc)", "r²SCAN": -2.37, "PBEsol": -2.03, "RPBE": -1.98}, {"member": "Rh (fcc)", "r²SCAN": -2.23, "PBEsol": -2.5, "RPBE": -2.12}, {"member": "Ir (fcc)", "r²SCAN": -2.25, "PBEsol": -2.51, "RPBE": -2.17}], "agreement": {"margin": 0.05, "all methods": {"on_each_member's_sign": {"agree": 3, "disagree": 0}, "on_each_pair's_order": {"agree": 0, "disagree": 2, "too_close_to_tell": 1}}, "PBEsol against r²SCAN": {"on_each_member's_sign": {"agree": 3, "disagree": 0}, "on_each_pair's_order": {"agree": 0, "disagree": 2, "too_close_to_tell": 1}, "mean_difference": -0.0633, "mean_absolute_difference_as_percent_of_the_mean_size": 12.7, "mean_absolute_difference_in_changes_between_members_as_percent_of_their_mean_size": 435.7}, "RPBE against r²SCAN": {"on_each_member's_sign": {"agree": 3, "disagree": 0}, "on_each_pair's_order": {"agree": 0, "disagree": 2, "too_close_to_tell": 1}, "mean_difference": 0.193, "mean_absolute_difference_as_percent_of_the_mean_size": 8.5, "mean_absolute_difference_in_changes_between_members_as_percent_of_their_mean_size": 221.4}}}]}